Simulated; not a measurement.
{"property": "how strain changes a point defect's energies", "host": "bixbyite In2O3", "formula": "In2O3", "defect": "Mg on a site of In paired with N on a site of O", "symbol": "Mg_In–N_O", "method": "Plane-wave PAW DFT, in a supercell of 160 sites with one k-point away from Γ, Gaussian smearing of 0.01 eV and no symmetry, at 0 K and without vibrations, dispersion or spin–orbit coupling. Each charge starts from its own lowest site, structure and spin, which a search of many sites, rebonded shapes and random moves had found in r²SCAN and HSE06, without strain and with an older build. HSE06 relaxed the atoms to 0.005 eV/Å without strain, and to 0.01 at each strain of the series. DD-r²SCAN and r²SCAN each moved the atoms again, without strain. Each method has its own lattice and elastic constants, and its cutoff's middle is 510 eV in HSE06, 570 eV in DD-r²SCAN and 570 eV in r²SCAN. DD-r²SCAN is a dielectric-dependent global hybrid on r²SCAN, whose 23.2% of exact exchange is the inverse of r²SCAN's optical permittivity. Each relaxed cell was searched for lower electronic states, with an open shell's net spin held. A strained one starts from the unstrained structure and magnetic order, so another form may come lower under strain. Dipoles come from the stress less the perfect supercell's, averaged over the defect's own symmetry. Charged formation energies have Kumagai and Oba's correction, with r²SCAN's static permittivity and its slope in the strain. Their dipoles take the band edge's own slope, in place of the program's estimated offset.", "known_error": "Against measurements, and as a share of their mean size, HSE06 missed the volumes of 12 dopants in Si, Ge, GaAs and diamond by 20% on average, the pressure shifts of 16 levels in Si, Ge, GaAs and InP by 19%, and the traceless dipoles of 6 defects in Si and diamond by 26%, with every clear sign right. Most of those levels' shifts are largely the band's own. No other host was checked, and so no oxide or nitride.", "definitions": "Strain and stress are positive in tension. The conventional cell's a lies along x and its b in the plane of x and y, and tensors are listed as xx, yy, zz, yz, xz and xy. The elastic dipole is minus the formation energy's slope in the strain, with the atoms' chemical potentials fixed. The relaxation volume is that energy's slope in the pressure, where 1 Å³ is 6.24 meV/GPa. It's the crystal's change of volume at a fixed number of sites. An atom's listed neighbours are only its nearest, and may leave out bonds that are over about a tenth longer. A charged defect's values depend on where its electrons go, and have the Fermi level tied to the valence band's top unless they name the conduction band. Where a strain splits either edge, dipoles and slopes take its mean, while the series takes the highest valence state and the lowest conduction one. Under biaxial strain the crystal is a film on the named plane with a free face, and under uniaxial stress a bar along the named direction with free sides, both by linear elasticity. Slopes are for the printed orientation under each equivalent plane or direction. The series takes at each sign the one that lowers the energy most, as if the defect could turn. Each charge is oriented and turned by itself, so the difference of two charges' printed slopes needn't be a level's. The values hold only for the printed form and its copies under the host's symmetry. Any form on an unlike site or along an unlike bond wasn't strained, though it can lie close in energy and have slopes of the other sign.", "notes": ["At the charge -1: In the search this pair lay above its separated parts at every Fermi level, so it isn't bound, and would last only while they can't move.", "By the search it can also take the charge +4, at which it wasn't strained.", "All the methods share a supercell and k-point that needn't have the host's symmetry. Where an unpaired electron has nearly equal orbitals to choose from, that can pick one or turn the dipole."], "host_crystal": {"space_group": "Ia-3", "a_b_c_Å": {"HSE06": [10.139, 10.139, 10.139], "DD-r²SCAN": [10.079, 10.079, 10.079], "r²SCAN": [10.157, 10.157, 10.157]}, "volume_per_atom_Å3": {"HSE06": 13.03, "DD-r²SCAN": 12.8, "r²SCAN": 13.1}, "bulk_modulus_GPa": {"HSE06": 171, "DD-r²SCAN": 186, "r²SCAN": 169}, "elastic_constants_in_HSE06_GPa": {"C11": 260, "C12": 127, "C44": 67}, "band_gap_eV": {"HSE06": 2.64, "DD-r²SCAN": 3.67, "r²SCAN": 1.67}, "gap_under_pressure_meV_per_GPa": {"HSE06": 37.1, "DD-r²SCAN": 35.6, "r²SCAN": 33.7}, "dipole_to_add_per_unit_charge_for_the_conduction_band_in_HSE06_eV": [6.3, 6.3, 6.3, 0.0, 0.0, 0.0]}, "states": [{"charge": 2, "net_spin_μB": 2, "structure_in_HSE06": {"point_group_within_0.04_Å": "1", "in_words": "One N has 1 O at 1.24 Å, and lies 0.78 Å from a site of O, which in the perfect crystal has 4 neighbours at a mean 2.18 Å. One Mg has 5 O at 1.98 to 2.15 Å and 1 N at 2.33 Å, and lies 0.49 Å from a site of In, which in the perfect crystal has 6 neighbours at a mean 2.19 Å. The host's other largest moves are O by 0.96 Å. The largest moments, in μB, are 1.10 on N and 0.58 on O.", "nearest_atoms_Å": ["N -0.24 -1.11 -0.27", "Mg 0.24 1.10 0.27", "O 0.59 -0.98 0.64", "O 1.68 1.75 1.49", "O -1.19 1.75 -0.95", "O -1.08 1.42 1.82", "O 1.56 1.42 -1.29"]}, "Bader_charges_and_volumes_in_HSE06": "N -0.16 e and 12.7 Å³; Mg +1.75 e and 4.8 Å³; the perfect host's In +1.97 e and 12.1 Å³; the perfect host's O -1.32 e and 13.6 Å³", "elastic_dipole_eV": {"HSE06": [3.6, 8.0, 3.4, 0.5, -1.7, 0.5], "DD-r²SCAN": [3.4, 7.8, 3.2, 0.6, -1.9, 0.5], "r²SCAN": [3.2, 7.5, 3.2, 0.5, -1.6, 0.5]}, "relaxation_volume_Å3": {"HSE06": 4.7, "DD-r²SCAN": 4.1, "r²SCAN": 4.4}, "relaxation_volume_with_the_Fermi_level_at_the_conduction_band_Å3": {"HSE06": 16.6, "DD-r²SCAN": 15.5, "r²SCAN": 15.2}, "slopes_of_the_formation_energy": {"meV_per_%_of_biaxial_strain": {"(0 0 1)": {"HSE06": -82, "DD-r²SCAN": -79, "r²SCAN": -75}, "(0 1 0)": {"HSE06": 8, "DD-r²SCAN": 13, "r²SCAN": 11}, "(1 0 0)": {"HSE06": -80, "DD-r²SCAN": -77, "r²SCAN": -75}}, "meV_per_%_of_strain_under_uniaxial_stress": {"[1 1 0], [0 1 1]": {"HSE06": -34, "DD-r²SCAN": -34, "r²SCAN": -32}, "[1 -1 0]": {"HSE06": -22, "DD-r²SCAN": -20, "r²SCAN": -20}, "[1 0 -1], [0 1 -1]": {"HSE06": -20, "DD-r²SCAN": -19, "r²SCAN": -18}, "[1 0 1]": {"HSE06": 25, "DD-r²SCAN": 29, "r²SCAN": 25}}}}, {"charge": 1, "net_spin_μB": 1, "structure_in_HSE06": {"point_group_within_0.04_Å": "1", "in_words": "One N has 1 O at 1.36 Å and 2 In at 2.27 to 2.29 Å, and lies 0.75 Å from a site of O, which in the perfect crystal has 4 neighbours at a mean 2.18 Å. One Mg has 5 O at 2.02 to 2.12 Å and 1 N at 2.33 Å, and lies 0.32 Å from a site of In, which in the perfect crystal has 6 neighbours at a mean 2.19 Å. The host's other largest moves are O by 0.95 Å. The largest moments, in μB, are 0.60 on N and 0.25 on O.", "nearest_atoms_Å": ["N -0.28 -1.09 -0.30", "Mg 0.28 1.09 0.30", "O 0.63 -0.95 0.70", "O 1.69 1.88 1.50", "O -1.15 1.87 -0.91", "O 1.60 1.57 -1.26", "O -1.06 1.57 1.85", "In 0.34 -2.12 -2.23", "In -2.28 -2.15 0.03"]}, "Bader_charges_and_volumes_in_HSE06": "N -0.57 e and 12.9 Å³; Mg +1.75 e and 4.9 Å³", "elastic_dipole_eV": {"HSE06": [-1.8, 3.1, -1.3, 0.0, -2.8, 0.2], "DD-r²SCAN": [-2.3, 2.8, -1.8, 0.2, -3.1, 0.3], "r²SCAN": [-2.1, 2.5, -1.5, 0.1, -2.8, 0.2]}, "relaxation_volume_Å3": {"HSE06": 0.0, "DD-r²SCAN": -0.4, "r²SCAN": -0.4}, "relaxation_volume_with_the_Fermi_level_at_the_conduction_band_Å3": {"HSE06": 5.9, "DD-r²SCAN": 5.3, "r²SCAN": 5.0}, "slopes_of_the_formation_energy": {"meV_per_%_of_biaxial_strain": {"(0 0 1)": {"HSE06": -26, "DD-r²SCAN": -23, "r²SCAN": -19}, "(0 1 0)": {"HSE06": 62, "DD-r²SCAN": 69, "r²SCAN": 62}, "(1 0 0)": {"HSE06": -36, "DD-r²SCAN": -34, "r²SCAN": -32}}, "meV_per_%_of_strain_under_uniaxial_stress": {"[1 1 0], [0 1 -1]": {"HSE06": -11, "DD-r²SCAN": -10, "r²SCAN": -10}, "[1 -1 0]": {"HSE06": -7, "DD-r²SCAN": -4, "r²SCAN": -4}, "[1 0 -1]": {"HSE06": -17, "DD-r²SCAN": -17, "r²SCAN": -16}, "[1 0 1]": {"HSE06": 59, "DD-r²SCAN": 65, "r²SCAN": 58}, "[0 1 1]": {"HSE06": -13, "DD-r²SCAN": -14, "r²SCAN": -11}}}}, {"charge": -1, "net_spin_μB": 1, "structure_in_HSE06": {"point_group_within_0.04_Å": "1", "in_words": "One N has 3 In at 2.10 to 2.23 Å and 1 Mg at 2.42 Å, and lies on a site of O, which in the perfect crystal has 4 neighbours at a mean 2.18 Å. One Mg has 5 O at 2.08 to 2.17 Å and 1 N at 2.42 Å, and lies on a site of In, which in the perfect crystal has 6 neighbours at a mean 2.18 Å. The largest moments, in μB, are 0.75 on N.", "nearest_atoms_Å": ["N -0.52 0.73 -0.82", "Mg 0.52 -0.73 0.81", "O 1.48 -2.01 2.14", "In 0.53 2.23 -1.85", "O -0.88 0.27 2.07", "O -0.81 -2.06 -0.22", "In -2.01 -0.67 -1.48", "O 1.85 0.73 1.67", "O 1.90 -1.59 -0.61", "In -1.64 1.83 0.76"]}, "Bader_charges_and_volumes_in_HSE06": "N -1.21 e and 15.8 Å³; Mg +1.75 e and 5.1 Å³", "elastic_dipole_eV": {"HSE06": [-0.6, -0.9, 0.0, -0.6, -0.2, -0.1], "DD-r²SCAN": [-0.9, -1.1, -0.1, -0.5, -0.4, 0.2], "r²SCAN": [-1.7, -2.0, -0.5, -0.2, -0.3, 0.0]}, "relaxation_volume_Å3": {"HSE06": -0.5, "DD-r²SCAN": -0.6, "r²SCAN": -1.3}, "relaxation_volume_with_the_Fermi_level_at_the_conduction_band_Å3": {"HSE06": -6.4, "DD-r²SCAN": -6.3, "r²SCAN": -6.7}, "slopes_of_the_formation_energy": {"meV_per_%_of_biaxial_strain": {"(0 0 1)": {"HSE06": 15, "DD-r²SCAN": 20, "r²SCAN": 31}, "(0 1 0)": {"HSE06": -3, "DD-r²SCAN": -1, "r²SCAN": 3}, "(1 0 0)": {"HSE06": 3, "DD-r²SCAN": 2, "r²SCAN": 8}}, "meV_per_%_of_strain_under_uniaxial_stress": {"[1 1 0]": {"HSE06": 6, "DD-r²SCAN": 5, "r²SCAN": 10}, "[1 -1 0]": {"HSE06": 4, "DD-r²SCAN": 9, "r²SCAN": 11}, "[1 0 -1]": {"HSE06": -4, "DD-r²SCAN": -6, "r²SCAN": -3}, "[1 0 1]": {"HSE06": 2, "DD-r²SCAN": 5, "r²SCAN": 5}, "[0 1 -1]": {"HSE06": -6, "DD-r²SCAN": -6, "r²SCAN": 0}, "[0 1 1]": {"HSE06": 8, "DD-r²SCAN": 8, "r²SCAN": 5}}}}], "levels": [{"transition": "(+2/+1)", "above_the_valence_band_eV": {"HSE06": 1.93, "DD-r²SCAN": 2.39, "r²SCAN": 1.16}, "growth_of_its_distance_from_the_valence_band_meV_per_GPa": {"HSE06": -29, "DD-r²SCAN": -28, "r²SCAN": -30}, "growth_of_its_distance_from_the_conduction_band_meV_per_GPa": {"HSE06": 66, "DD-r²SCAN": 64, "r²SCAN": 63}}, {"transition": "(+1/-1)", "notes": ["These charges' lowest forms are different centres, on unlike sites, along unlike axes or with their parts exchanged. So this level and its shifts hold only if the defect can move from one to the other."], "above_the_valence_band_eV": {"HSE06": 2.35, "DD-r²SCAN": 2.73, "r²SCAN": 1.51}, "growth_of_its_distance_from_the_valence_band_meV_per_GPa": {"HSE06": -1, "DD-r²SCAN": -1, "r²SCAN": -3}, "growth_of_its_distance_from_the_conduction_band_meV_per_GPa": {"HSE06": 39, "DD-r²SCAN": 36, "r²SCAN": 37}}], "agreement_of_the_methods": "Each of the defect's volumes and slopes has 3 methods. Of the 27 that aren't close to zero, they agree on every sign, and their range is a median 12% of the largest size. They agree on the order of the charges' volumes.", "series_in_HSE06": {"hydrostatic_pressure": {"volume_change_%": [-1.5, 0.0, 1.5], "pressure_GPa": [2.66, 0.0, -2.47], "band_gap_eV": [2.734, 2.637, 2.543], "charge_+2": {"change_in_formation_energy_meV": [71, 0, -79], "the_same_at_the_conduction_band_meV": [264, 0, -268], "mean_distance_from_N_to_its_1_nearest_O_Å": [1.244, 1.244, 1.243], "mean_distance_from_Mg_to_its_5_nearest_O_Å": [2.041, 2.05, 2.059]}, "charge_+1": {"change_in_formation_energy_meV": [-5, 0, -5], "the_same_at_the_conduction_band_meV": [92, 0, -100], "mean_distance_from_N_to_its_1_nearest_O_Å": [1.359, 1.358, 1.356], "mean_distance_from_Mg_to_its_5_nearest_O_Å": [2.061, 2.072, 2.081]}, "charge_-1": {"change_in_formation_energy_meV": [-12, 0, 1], "mean_distance_from_N_to_its_3_nearest_In_Å": [2.16, 2.16, 2.163], "mean_distance_from_Mg_to_its_5_nearest_O_Å": [2.124, 2.133, 2.143]}, "(+2/+1)_above_the_valence_band_eV": [1.857, 1.933, 2.006], "(+1/-1)_between_different_centres_above_the_valence_band_eV": [2.351, 2.355, 2.358]}, "biaxial_strain_on_(0 0 1)_unless_another_is_named": {"strain_%": [-2.0, -1.0, 0.0, 1.0, 2.0], "stress_GPa": [-5.54, -2.7, 0.0, 2.56, 4.99], "volume_change_per_unit_strain": 1.02, "band_gap_eV": [2.72, 2.685, 2.637, 2.558, 2.467], "rise_of_the_valence_top_beyond_its_mean_slope_meV": [38, 15, 0, 13, 33], "charge_+2": {"plane": ["(0 1 0)", "(0 1 0)", null, "(0 0 1)", "(0 0 1)"], "change_in_formation_energy_meV": [27, 17, 0, -65, -130], "the_same_at_the_conduction_band_meV": [192, 112, 0, -224, -470], "mean_distance_from_N_to_its_1_nearest_O_Å": [1.244, 1.244, 1.244, 1.244, 1.244], "mean_distance_from_Mg_to_its_5_nearest_O_Å": [2.038, 2.044, 2.05, 2.057, 2.063]}, "charge_+1": {"plane": ["(0 1 0)", "(0 1 0)", null, "(1 0 0)", "(1 0 0)"], "change_in_formation_energy_meV": [-107, -51, 0, -30, -68], "the_same_at_the_conduction_band_meV": [-24, -3, 0, -110, -238], "mean_distance_from_N_to_its_1_nearest_O_Å": [1.359, 1.359, 1.358, 1.356, 1.354], "mean_distance_from_Mg_to_its_5_nearest_O_Å": [2.061, 2.066, 2.072, 2.079, 2.085]}, "charge_-1": {"plane": ["(0 0 1)", "(0 0 1)", null, "(0 1 0)", "(0 1 0)"], "change_in_formation_energy_meV": [-103, -40, 0, -24, -68], "mean_distance_from_N_to_its_3_nearest_In_Å": [2.169, 2.17, 2.16, 2.164, 2.168], "mean_distance_from_Mg_to_its_5_nearest_O_Å": [2.132, 2.136, 2.133, 2.143, 2.156]}, "(+2/+1)_above_the_valence_band_eV": [1.799, 1.865, 1.933, 1.967, 1.994], "(+1/-1)_between_different_centres_above_the_valence_band_eV": [2.357, 2.36, 2.355, 2.358, 2.355]}, "uniaxial_stress_along_[1 1 0]_unless_another_is_named": {"strain_%": [-1.0, 0.0, 1.0], "stress_GPa": [-1.81, 0.0, 1.74], "volume_change_per_unit_strain": 0.35, "band_gap_eV": [2.654, 2.637, 2.612], "rise_of_the_valence_top_beyond_its_mean_slope_meV": [5, 0, 3], "charge_+2": {"direction": ["[1 0 1]", null, "[1 1 0]"], "change_in_formation_energy_meV": [-15, 0, -29], "the_same_at_the_conduction_band_meV": [18, 0, -80], "mean_distance_from_N_to_its_1_nearest_O_Å": [1.244, 1.244, 1.244], "mean_distance_from_Mg_to_its_5_nearest_O_Å": [2.05, 2.05, 2.05]}, "charge_+1": {"direction": ["[1 0 1]", null, "[1 0 -1]"], "change_in_formation_energy_meV": [-55, 0, -14], "the_same_at_the_conduction_band_meV": [-39, 0, -40], "mean_distance_from_N_to_its_1_nearest_O_Å": [1.358, 1.358, 1.357], "mean_distance_from_Mg_to_its_5_nearest_O_Å": [2.071, 2.072, 2.075]}, "charge_-1": {"direction": ["[0 1 1]", null, "[0 1 -1]"], "change_in_formation_energy_meV": [-17, 0, -12], "mean_distance_from_N_to_its_3_nearest_In_Å": [2.151, 2.16, 2.159], "mean_distance_from_Mg_to_its_5_nearest_O_Å": [2.121, 2.133, 2.131]}, "(+2/+1)_above_the_valence_band_eV": [1.893, 1.933, 1.948], "(+1/-1)_between_different_centres_above_the_valence_band_eV": [2.374, 2.355, 2.356]}}, "run_times": ["HSE06 relaxation and search for lower states of the perfect supercell, in the DFT code (160 atoms): 33 s on one H200.", "HSE06 relaxation and search for lower states, in the DFT code, 3 runs (160 atoms): 40 to 46 s each on one H100.", "HSE06 relaxations and searches for lower states under strain of the perfect supercell, in the DFT code (160 atoms): 53 s on one H100.", "HSE06 relaxations and searches for lower states under strain of the perfect supercell, in the DFT code, 8 runs (160 atoms): 51 to 116 s each on one H200.", "HSE06 relaxations and searches for lower states under strain, in the DFT code, 3 runs (160 atoms): 239 to 309 s each on one H100.", "DD-r²SCAN relaxation and search for lower states of the perfect supercell, in the DFT code (160 atoms): 50 s on one H100.", "DD-r²SCAN relaxation and search for lower states, in the DFT code, 3 runs (160 atoms): 51 to 67 s each on one H100.", "r²SCAN relaxation and search for lower states of the perfect supercell, in the DFT code (160 atoms): 91 s on 16 vCPUs (AMD EPYC).", "r²SCAN relaxation and search for lower states, in the DFT code, 3 runs (160 atoms): 384 to 496 s each on 16 vCPUs (Intel Xeon)."]}